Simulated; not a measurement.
{"title": "Ordered monolayers of R–PO(OH)₂ (R = 11-aminoundecyl) on bare Au(111)", "method": "Plane-wave PAW DFT in VASP 6.6.1, at 0 K with no vibrations. rev-vdW-DF2 relaxed the structures, and r²SCAN+rVV10, optB88-vdW and BEEF-vdW are single points on those. The three vdW-DFs use VASP's recommended PAW datasets at 500 eV, and r²SCAN+rVV10 harder ones at 600 eV. The single points have real-space projectors, a dipole correction and on a metal a finer mesh of k-points than the relaxations. Smearing is Gaussian, of 0.15 eV on a metal and otherwise 0.03, and energies are extrapolated to none. At each density, rigid molecules with extended chains were packed from random starts, the learned potential PET-MAD-S with D3 relaxed and varied the best of those, and DFT relaxed the lowest few. The free molecule is the lowest of up to four conformers, with its chain extended. A second search on the potential began from the lowest arrangements of the heads and their protons that it had found with ethyl tails.", "known_errors": "This kind of calculation missed our marks against measured monolayers, each of which was compared at its measured density, or else at the one with the lowest energy per molecule. For 33 layers the change of work function was off by 0.5 to 0.6 eV (69 to 87%, by the functional), mostly too negative, which is about as poor as guessing one value. Only 8 of those were measured from a clean face, and there rev-vdW-DF2 was off by 0.4 eV (56%). The tilts of 22 were off by 23° (109%), mostly too large. The thicknesses of 13 were off by 18%, and the densities of 18 by 19%, both mostly too small. The energies are unchecked. A second, harder search of 55 random layers found a packing over 0.1 eV lower for 3 of them, by up to 0.3 eV (16%). It moved their changes of work function, which depend strongly on the packing, by about 0.14 eV (12%) on average, and by up to 1.6 eV. Finer k-points moved 16 layers' energies by at most 0.02 eV (0.3% on average). The layer is a perfect crystal with at most three molecules in its cell, on a flat face. So small a cell can space the heads unevenly, which overstates a layer's crowding. A real layer has disordered chains, domains and pinholes, and may rebuild the face, as thiolates do on Cu, Ag and Au by binding adatoms. The search started from the stated form of the head, with acidic protons free to move, so another form may be lower. No barrier to forming the layer, or to its falling apart, was calculated. The energies leave out the entropy that a gas loses on binding, and any solvent, so they don't by themselves say which density forms. ", "face": {"name": "bare Au(111)", "made": "The slab was cut from the bulk crystal, with 4 atomic layers. The lowest 2 are held at the bulk's places. It keeps the lattice constants of r²SCAN+rVV10, and was relaxed again in each layer's own cell.", "caveat": "The slab lacks the real face's herringbone reconstruction."}, "molecule": {"formula": "C₁₁H₂₆NO₃P", "smiles": "OP(=O)(O)CCCCCCCCCCCN", "R": "11-aminoundecyl"}, "equation": "R–PO(OH)₂ → RPO₃H* + ½ H₂", "notation": "* marks what is on the face, and a negative energy is downhill from the clean face and the gas. A tilt is from the face's normal, and the thickness runs from the clean face's highest atom to each molecule's highest, both other than H, and is averaged over the cell's molecules. The change of work function is that of the vacuum level over the face, against that under the slab.", "layers": [{"molecules_per_nm²": 4.58, "area_per_molecule_Å²": 21.8, "molecules_in_the_cell": 1, "k_points": "9×9", "energy_of_the_equation_per_molecule_eV": {"rev-vdW-DF2": -1.4, "r²SCAN+rVV10": -1.59, "optB88-vdW": -1.92, "BEEF-vdW": -0.7}, "energy_per_area_in_rev-vdW-DF2_eV_per_nm²": -6.4, "change_of_work_function_eV": {"rev-vdW-DF2": -1.14, "r²SCAN+rVV10": -0.98, "optB88-vdW": -1.09, "BEEF-vdW": -0.87}, "work_function_of_the_clean_slab_eV": {"rev-vdW-DF2": 5.44, "r²SCAN+rVV10": 5.25, "optB88-vdW": 5.46, "BEEF-vdW": 5.34}, "tilt_of_each_tail_degrees": [39], "thickness_Å": 15.2, "gauche_bonds_within_the_cell's_tails": 0, "each_molecule's_bonds_to_the_face_Å": ["O–Au 2.21, O–Au 2.34"], "packings_relaxed_with_the_potential": 238, "DFT's_other_packings_above_it_eV_per_molecule": [0.0, 0.0, 0.06]}, {"molecules_per_nm²": 3.92, "area_per_molecule_Å²": 25.5, "molecules_in_the_cell": 2, "k_points": "4×9", "energy_of_the_equation_per_molecule_eV": {"rev-vdW-DF2": -1.34, "r²SCAN+rVV10": -1.51, "optB88-vdW": -1.84, "BEEF-vdW": -0.7}, "energy_per_area_in_rev-vdW-DF2_eV_per_nm²": -5.2, "change_of_work_function_eV": {"rev-vdW-DF2": -1.78, "r²SCAN+rVV10": -1.66, "optB88-vdW": -1.75, "BEEF-vdW": -1.51}, "work_function_of_the_clean_slab_eV": {"rev-vdW-DF2": 5.49, "r²SCAN+rVV10": 5.3, "optB88-vdW": 5.51, "BEEF-vdW": 5.39}, "tilt_of_each_tail_degrees": [48, 48], "thickness_Å": 13.4, "gauche_bonds_within_the_cell's_tails": 0, "each_molecule's_bonds_to_the_face_Å": ["O–Au 2.20, O–Au 2.41", "O–Au 2.20, O–Au 2.37"], "packings_relaxed_with_the_potential": 236, "DFT's_other_packings_above_it_eV_per_molecule": [0.04, 0.1, 0.11, 0.12]}, {"molecules_per_nm²": 3.43, "area_per_molecule_Å²": 29.1, "molecules_in_the_cell": 1, "k_points": "7×8", "energy_of_the_equation_per_molecule_eV": {"rev-vdW-DF2": -1.35, "r²SCAN+rVV10": -1.49, "optB88-vdW": -1.83, "BEEF-vdW": -0.79}, "energy_per_area_in_rev-vdW-DF2_eV_per_nm²": -4.6, "change_of_work_function_eV": {"rev-vdW-DF2": -1.18, "r²SCAN+rVV10": -1.05, "optB88-vdW": -1.15, "BEEF-vdW": -0.94}, "work_function_of_the_clean_slab_eV": {"rev-vdW-DF2": 5.46, "r²SCAN+rVV10": 5.26, "optB88-vdW": 5.48, "BEEF-vdW": 5.35}, "tilt_of_each_tail_degrees": [53], "thickness_Å": 12.2, "gauche_bonds_within_the_cell's_tails": 0, "each_molecule's_bonds_to_the_face_Å": ["O–Au 2.25, O–Au 2.32"], "packings_relaxed_with_the_potential": 240, "DFT's_other_packings_above_it_eV_per_molecule": [0.11, 0.17]}], "between_the_densities": {"molecules_per_nm²_with_the_lowest_energy_per_molecule": {"rev-vdW-DF2": 4.58, "r²SCAN+rVV10": 4.58, "optB88-vdW": 4.58, "BEEF-vdW": 3.43}, "one_density_is_within_0.05_eV_of_the_lowest_in_every_method": false, "energy_of_each_added_molecule_eV": {"from 3.43 to 3.92 per nm²": {"rev-vdW-DF2": -1.3, "r²SCAN+rVV10": -1.6, "optB88-vdW": -1.9, "BEEF-vdW": -0.1}, "from 3.92 to 4.58 per nm²": {"rev-vdW-DF2": -1.8, "r²SCAN+rVV10": -2.1, "optB88-vdW": -2.4, "BEEF-vdW": -0.7}}, "note": "An added molecule's energy is a small difference between two layers, which magnifies their errors several times."}, "structure_of_one_layer": {"molecules_per_nm²": 4.58, "cell_Å": [[-0.0, 5.022, 0.0], [-4.349, -2.511, 0.0], [0.0, 0.0, 42.0]], "atoms_Å": ["Au -2.90 1.67 1.00 held", "Au -1.45 0.84 3.37 held", "Au 0.01 0.00 5.77", "Au -2.90 1.65 8.15", "Au -1.45 -0.84 1.00 held", "Au 0.00 3.35 3.37 held", "Au -2.91 0.00 5.75", "Au -1.45 -0.86 8.10", "Au 0.00 1.67 1.00 held", "Au -2.90 -1.67 3.37 held", "Au -1.46 2.49 5.75", "Au -0.01 1.64 8.11", "O -2.85 1.47 10.48", "P -3.25 0.08 10.99", "O -4.42 -0.61 10.30", "O -1.96 -0.90 10.91", "C -3.70 0.21 12.74", "C -4.05 -1.15 13.36", "C -4.70 -1.01 14.74", "C -5.03 -2.35 15.39", "C -5.73 -2.20 16.74", "C -6.08 -3.54 17.40", "C -6.79 -3.40 18.74", "C -7.12 -4.74 19.39", "C -7.86 -4.61 20.72", "C -8.16 -5.95 21.38", "C -8.89 -5.83 22.71", "N -9.06 -7.15 23.33", "H -2.21 -1.87 10.83", "H -2.87 0.70 13.28", "H -4.57 0.89 12.76", "H -3.13 -1.77 13.44", "H -4.73 -1.69 12.68", "H -5.62 -0.40 14.65", "H -4.03 -0.43 15.41", "H -5.67 -2.94 14.71", "H -4.11 -2.94 15.52", "H -6.66 -1.61 16.61", "H -5.10 -1.61 17.43", "H -5.15 -4.13 17.53", "H -6.70 -4.14 16.70", "H -6.17 -2.80 19.43", "H -7.73 -2.82 18.60", "H -6.19 -5.32 19.54", "H -7.74 -5.35 18.69", "H -7.26 -3.99 21.42", "H -8.80 -4.05 20.56", "H -7.22 -6.51 21.54", "H -8.76 -6.57 20.69", "H -9.85 -5.29 22.55", "H -8.29 -5.21 23.40", "H -9.64 -7.75 22.73", "H -9.56 -7.08 24.22"]}, "run_times": ["rev-vdW-DF2 relaxation of a molecule in VASP, with the learned potential PET-MAD-S choosing the steps, 4 runs (42 atoms): 250 to 518 s each on 32 vCPUs (AMD EPYC, Intel Xeon).", "single points of a molecule in VASP, in rev-vdW-DF2, optB88-vdW, BEEF-vdW (42 atoms): 497 s on 32 vCPUs (AMD EPYC).", "single points of a molecule in VASP, in r²SCAN+rVV10 (42 atoms): 528 s on 32 vCPUs (Intel Xeon).", "rev-vdW-DF2 relaxation of a molecule in VASP, with the learned potential PET-MAD-S choosing the steps (2 atoms): 160 s on 8 vCPUs (AMD EPYC).", "single points of a molecule in VASP, in rev-vdW-DF2, optB88-vdW, BEEF-vdW (2 atoms): 206 s on 8 vCPUs (AMD EPYC).", "single points of a molecule in VASP, in r²SCAN+rVV10 (2 atoms): 183 s on 8 vCPUs (AMD EPYC).", "search over packings with the learned potential PET-MAD-S and D3, 12 runs (24 to 57 atoms): 103 to 518 s each on 16 vCPUs (AMD EPYC, Intel Xeon).", "rev-vdW-DF2 relaxation in VASP, with the learned potential PET-MAD-S choosing the steps, 12 runs (53 to 110 atoms): 785 to 4,868 s each on 32 vCPUs (AMD EPYC, Intel Xeon).", "rev-vdW-DF2 relaxation in VASP, with the learned potential PET-MAD-S choosing the steps, 6 runs (12 to 28 atoms): 342 to 1,028 s each on 16 vCPUs (AMD EPYC, Intel Xeon).", "single points in VASP, in rev-vdW-DF2, optB88-vdW, BEEF-vdW, 3 runs (53 to 110 atoms): 1,259 to 3,127 s each on 32 vCPUs (AMD EPYC).", "single points in VASP, in r²SCAN+rVV10, 6 runs (12 to 110 atoms): 1,267 to 6,742 s each on 32 vCPUs (AMD EPYC, Intel Xeon).", "single points in VASP, in rev-vdW-DF2, with spin, 3 runs (53 to 110 atoms): 389 to 926 s each on 32 vCPUs (AMD EPYC, Intel Xeon).", "single points in VASP, in rev-vdW-DF2, optB88-vdW, BEEF-vdW, 3 runs (12 to 28 atoms): 998 to 2,439 s each on 16 vCPUs (AMD EPYC).", "search over packings with the learned potential PET-MAD-S and D3, 6 runs (52 to 110 atoms): 321 to 838 s each on 32 vCPUs (AMD EPYC)."]}